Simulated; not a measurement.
{"formula": "CaGaAs", "space_group": "Cmcm", "property": "Bader charges", "method": {"name": "r²SCAN, with Bader's analysis of the density", "program": "our DFT code", "known_error": "In our tests on over 100 crystals, our DFT code's and VASP's mean charges of an element differed by 0.01 e in the median, and by about 0.3 e at most, in perchlorates, where our DFT code's match a calculation with all the electrons."}, "notes": ["A Bader charge is not an oxidation state: in a salt it's usually smaller, and in an alloy it also counts how the atoms share the space.", "Our own script averages the atoms' charges, and gives any maximum of the density on a bond between two like atoms of a non-metal or metalloid to those atoms.", "Electrons between the atoms, as in an electride, count as an atom's unless the density has a maximum there."], "structure": {"cell": {"a": 3.891, "b": 15.917, "c": 4.558}, "sites": [["Ca", "4c", 0, 0.1677, 0.25], ["Ga", "4c", 0, 0.9642, 0.25], ["As", "4c", 0, 0.3574, 0.25]], "relaxed_in": "r²SCAN", "starting_structure": "a guess, made by putting other elements into another crystal's structure, and relaxing or resizing it with learned potentials"}, "values": {"mean_charges_e": {"Ca": 1.41, "Ga": 0.11, "As": -1.53}, "mean_basin_volumes_Å3": {"Ca": 14.3, "Ga": 20.7, "As": 35.6}}, "ground_state": {"method": "r²SCAN", "program": "our DFT code", "energy_above_hull_meV_per_atom": 0, "magnetic_order": "none"}, "notes_on_the_results": {"notes": ["The remaining notes are on the crystal's structure and ground state.", "An estimate puts this formula's other structure higher. It rests on a stored DFT result in our DFT code's r²SCAN+rVV10, shifted by a fit to the scale of our DFT code's r²SCAN. Only the shift depends on a structure that a learned potential relaxed."]}, "run_times": {"this_property": ["Our DFT code, r²SCAN single point with Bader charges (6 atoms, 640 k-points): 21 s on 4 vCPUs (AMD EPYC)."]}}